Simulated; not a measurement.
{"formula": "Na2TeCl5", "space_group": "Cmcm", "property": "plasma frequency and Fermi velocity", "method": {"name": "r²SCAN+rVV10", "program": "The DFT code and BoltzTraP2 26.3.1", "known_error": "In our tests on 28 metals, its plasma frequencies missed the measured ones by 13% in the median and were mostly too high, most of all in the magnets Fe and FeSn, at 1.7 and 2.6 times the measured."}, "notes": ["BoltzTraP2 interpolated the bands from 221 irreducible k-points. The sums over the Fermi surface are at 300 K, without spin–orbit coupling. The plasma frequency is Drude's, unscreened. All electrons are taken to have one mean free path λ, which isn't calculated. Correlations that make electrons heavier are left out."], "caution": "Some of these results are doubtful; see the notes after them.", "values": {"plasma_frequency_eV": 2.64, "rms_fermi_velocity_1e5_m_per_s": 11.0, "resistivity_times_mean_free_path_1e-16_ohm_m2": 77.0, "lowest_plasma_frequency_eV": 0.07, "highest_plasma_frequency_eV": 4.57, "resistivity_times_mean_free_path_along_best_axis_1e-16_ohm_m2": 25.7, "resistivity_times_mean_free_path_along_worst_axis_1e-16_ohm_m2": null}, "structure": {"cell": {"a": 5.783, "b": 12.518, "c": 12.708}, "sites": [["Na", "8f", 0, 0.1675, 0.0711], ["Te", "4c", 0, 0.8019, 0.25], ["Cl", "4c", 0, 0.2894, 0.25], ["Cl", "8f", 0, 0.0536, 0.6162], ["Cl", "8f", 0, 0.3301, 0.5843]], "relaxed_in": "r²SCAN+rVV10", "starting_structure": "a guess, made by putting other elements into a known structure and scaling its cell"}, "ground_state": {"method": "r²SCAN+rVV10", "program": "dft", "energy_above_hull_meV_per_atom": 101, "magnetic_order": "none"}, "notes_on_the_results": {"notes": ["The plasma frequency is 4.57 eV along a, 0.11 along c and 0.07 along b, with a root mean square of 2.64. On their own k-mesh, these sums have 0.064 states per eV and atom at the Fermi level.", "The resistivity times λ is 25.7 × 10⁻¹⁶ Ω m² along a, 46000 along c and over 100000 along b, with a harmonic mean of 77.0. A product of over 999 isn't given as a value, since it is only rough, and the k-mesh's noise can make it far too low.", "A plasma frequency under 0.2 eV may be mostly the k-mesh's noise.", "Its free electrons move almost only along one direction. Such a metal often opens a gap by a Peierls distortion, which needs a larger cell or less symmetry than the relaxation allows.", "The remaining notes are on the crystal's structure and ground state.", "The crystal's relaxation moved far from the starting structure.", "In our runs, under 1% of the halogen-rich crystals that began from a measured structure were metals without moments. So the real crystal may distort, split its valences or take moments, and have a gap, though HSE06 seldom opened one in such a metal's own structure."]}, "run_times": {"this_property": ["r²SCAN+rVV10 single point with band energies, 5 runs (16 atoms, 120 k-points): from 10 s (bands at 40 k-points) to 43 s (bands at 320 k-points) on 16 vCPUs (Intel Xeon), summing to 2.5 min.", "BoltzTraP2, band interpolation and Boltzmann transport, 3 runs (16 atoms, 2 bands): from 2 s (102 irreducible k-points) to 3 s (40 irreducible k-points) on 4 vCPUs (AMD EPYC), summing to 7 s.", "Together these used 40 vCPU-minutes."]}}